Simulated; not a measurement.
{"material": "F-43m CdSe(110) on Fm-3m KI(110)", "family": "junctions of semiconductors and insulators", "design": {"substrate": "KI", "film": "CdSe F-43m", "fit": 1}, "method": "One abrupt interface between two stoichiometric slabs in vacuum, at 0 K, with the film strained to the substrate. Indices are on the axes of each space group's standard setting. Each crystal was relaxed beforehand in r²SCAN+rVV10 in VASP. The learned potential PET-MAD ranked its faces and endings, and with D3 chose the arrangement, and but for magnetic metals and some other magnets set the film's thinning and inner displacements and each slab's far face, which DFT holds as they are. r²SCAN+rVV10 in our DFT code (PAW, 480 eV, dipole correction) relaxed up to 6 Å on each side of the interface, and the same atoms of each slab alone, for up to three pairs of endings. The values are those of the pair with the highest work of separation less the cost of its two cuts, which is the potential's less what the bare slabs gain in DFT. Band edges are those of the unstrained bulk crystals in HSE06, plus any spin–orbit shift from r²SCAN in VASP, lined up by the atoms' potentials in each slab's middle, and followed to the interface along any field there.", "check_against_measurements": {"summary": "The valence offsets were compared with published measurements on 103 pairs, whatever face was measured, and the conduction offsets on 40, many of them derived from measured gaps. They were 0.91 and 0.93 eV off (root mean square). Half of the valence offsets were within 0.38 eV, but 19 missed by over 1 eV, and the worst by 3.9 eV. Sorted afterwards, those with a face that is said to be made neutral by a partly filled plane, or with a warning of a field, did no better than predicting no change, and those with a gap of over 6 eV were about 1.2 eV off. The work and the dipole are unchecked. About a fifth of the library was added after this comparison: most of its magnets, ordered alloys and semimetals, every crystal of over 24 atoms, and those with Pr, Nd or a noble gas.", "properties": {"valence offset": {"bar": "missed, with a mean error in a change of 0.92 eV, against a bar of 0.35 and 1.76 for predicting no change", "least_change_taken_as_resolved": "0.95 eV"}, "conduction offset": {"bar": "missed, with a mean error in a change of 0.70 eV, against a bar of 0.35 and 1.42 for predicting no change", "least_change_taken_as_resolved": "0.95 eV"}}}, "known_limit": "Our DFT code often warns that a k-mesh, which is shifted off Γ, lacks the crystal's symmetry. For 107 bulk crystals with that warning, the HSE06 gaps were within 0.1 eV of VASP's. Its effect on the slabs is untested.", "warnings": ["Nothing tests how far the two crystals would react in time, or whether this interface could be grown. Other faces, endings or oxygen contents can give very different values."], "substrate": {"formula": "KI", "space_group": "Fm-3m", "lattice_lengths_A": [7.013, 7.013, 7.013], "face": "(110)", "cells_in_the_ending": 1, "outer_planes_before_relaxing": "KI, KI at 2.5 Å", "on_the_relaxed_bare_face": "each element's outermost atom lies at a depth of 0.0 Å for I and 0.1 Å for K", "hse06_gap_eV": 4.71, "r2scan_rvv10_gap_without_spin_orbit_coupling_eV": 4.57, "spin_orbit_coupling_included": true, "bare_ionisation_energy_eV": 5.95, "bare_electron_affinity_eV": 1.24}, "film": {"formula": "CdSe", "space_group": "F-43m", "lattice_lengths_A": [6.111, 6.111, 6.111], "face": "(110)", "cells_in_the_ending": 1, "outer_planes_before_relaxing": "CdSe, CdSe at 2.2 Å", "on_the_relaxed_bare_face": "each element's outermost atom lies at a depth of 0.0 Å for Se and 0.7 Å for Cd", "note": "The lattice lengths are the unstrained crystal's, and the bare levels the strained film's.", "hse06_gap_eV": 1.39, "r2scan_rvv10_gap_without_spin_orbit_coupling_eV": 1.01, "spin_orbit_coupling_included": true, "bare_ionisation_energy_eV": 6.15, "bare_electron_affinity_eV": 4.76}, "fit": "4 cells of CdSe(110) on 3 of KI(110), with [1-10] along [1-1-2], in 104.3 Å² and 136 atoms; the film is strained by −0.6% and −0.6% in the plane and +0.6% along its normal", "values": {"valence_offset_eV": 0.55, "conduction_offset_eV": -2.77, "work_of_separation_J_per_m2": 0.25, "shortest_distance_across_A": 2.93, "interface_dipole_eV": 0.75, "alignment": "straddling (type I), with the lower conduction edge in CdSe and the higher valence edge in CdSe"}, "standard_errors": {}, "definitions": {"valence_offset_eV": "The film's valence edge less the substrate's.", "conduction_offset_eV": "The film's conduction edge less the substrate's.", "work_of_separation_J_per_m2": "The energy to part the interface into two relaxed slabs, with the film still strained.", "shortest_distance_across_A": "The shortest distance between an atom of the substrate and one of the film.", "interface_dipole_eV": "How far joining raises the film's levels against the substrate's, from where a common vacuum level puts them."}, "search": ["the learned potential PET-MAD, with D3's dispersion, relaxed 32 placings, and has a work of separation of 0.27 J/m² for this one", "KI ends, before relaxing and in one cell of its face, in KI, KI at 2.5 Å", "CdSe ends, before relaxing and in one cell of its face, in CdSe, CdSe at 2.2 Å"], "other_endings": [], "bonding": "shortest distance across 2.93 Å (Cd–I, the film's atom first); contacts within 1.17 times their covalent radii and 0.7 Å of both atoms' shortest: Cd–I 1.0 per nm² at 2.93 Å, Se–K 3.8 per nm² at 3.37–3.39 Å, Cd–K 1.9 per nm² at 3.91–3.95 Å", "structure": {"cell_A": [[4.959, 7.013, 0.0], [-9.918, 7.013, 0.0], [0.0, 0.0, 56.0]], "symbols": "K I K I K I K I K I K I K I K I K I K I K I K I K I K I K I K I K I K I K I K I K I K I K I K I Cd Se Cd Se Cd Se Cd Se Cd Se Cd Se Cd Se Cd Se Cd Se Cd Se Cd Se Cd Se Cd Se Cd Se Cd Se Cd Se Cd Se Cd Se Cd Se Cd Se Cd Se Cd Se Cd Se Cd Se Cd Se Cd Se Cd Se Cd Se Cd Se Cd Se Cd Se Cd Se Cd Se Cd Se Cd Se Cd Se Cd Se Cd Se Cd Se Cd Se Cd Se Cd Se Cd Se Cd Se", "substrate_atoms": 48, "positions_from_the_learned_potential_A": [[-2.48, 10.52, 7.07], [-2.48, 7.01, 6.96], [-4.96, 7.01, 9.38], [-4.96, 10.52, 9.43], [-2.48, 10.52, 11.9], [-2.48, 7.01, 11.9], [-4.96, 7.01, 14.38], [-4.96, 10.52, 14.38], [-2.48, 10.52, 16.86], [-2.48, 7.01, 16.86], [-4.96, 7.01, 19.34], [-4.96, 10.52, 19.34], [-2.44, 10.53, 21.79], [-2.43, 7.01, 21.91], [-5.07, 7.32, 24.3], [-5.01, 10.6, 23.89], [-7.44, 10.52, 7.07], [-7.43, 7.01, 6.96], [-9.91, 7.01, 9.38], [-0.0, 3.51, 9.43], [-7.44, 10.52, 11.9], [-7.44, 7.01, 11.9], [-9.92, 7.01, 14.38], [0.0, 3.51, 14.38], [-7.44, 10.52, 16.86], [-7.44, 7.01, 16.86], [-9.92, 7.01, 19.34], [0.0, 3.51, 19.34], [2.41, 3.49, 21.75], [-7.4, 7.0, 21.72], [-4.87, 13.9, 24.14], [0.2, 3.2, 24.33], [-2.48, 3.5, 7.07], [2.48, 7.01, 6.96], [0.0, 7.01, 9.38], [-4.96, 3.51, 9.43], [-2.48, 3.51, 11.9], [2.48, 7.01, 11.9], [0.0, 7.01, 14.38], [-4.96, 3.51, 14.38], [-2.48, 3.51, 16.86], [2.48, 7.01, 16.86], [0.0, 7.01, 19.34], [-4.96, 3.51, 19.34], [-2.45, 3.52, 22.06], [2.43, 7.04, 21.84], [0.07, 6.68, 24.41], [-5.13, 3.95, 24.4], [-3.77, 4.2, 48.3], [-1.53, 5.24, 49.04], [-0.43, 4.47, 46.79], [-0.42, 1.83, 46.62], [-4.13, 4.46, 44.45], [-1.63, 5.32, 44.54], [-0.44, 4.48, 42.34], [-0.43, 1.84, 42.33], [-4.16, 4.48, 40.16], [-1.67, 5.35, 40.16], [-0.44, 4.48, 37.99], [-0.43, 1.84, 37.99], [-4.16, 4.48, 35.81], [-1.67, 5.35, 35.81], [-0.44, 4.48, 33.64], [-0.43, 1.84, 33.64], [-4.12, 4.47, 31.48], [-1.63, 5.34, 31.42], [-0.54, 4.57, 29.08], [-0.49, 1.95, 29.44], [-4.0, 4.11, 27.12], [-1.74, 5.45, 26.94], [-8.72, 7.7, 48.3], [-6.48, 8.75, 49.04], [-5.39, 7.98, 46.79], [-5.38, 5.34, 46.62], [-9.09, 7.96, 44.45], [-6.59, 8.83, 44.54], [-5.4, 7.99, 42.34], [-5.39, 5.35, 42.33], [-9.12, 7.99, 40.16], [-6.63, 8.85, 40.16], [-5.4, 7.99, 37.99], [-5.39, 5.35, 37.99], [-9.12, 7.99, 35.81], [-6.63, 8.85, 35.81], [-5.4, 7.99, 33.64], [-5.39, 5.35, 33.64], [-9.07, 7.99, 31.54], [-6.58, 8.79, 31.42], [-5.34, 7.85, 29.23], [-5.26, 5.22, 29.21], [-8.77, 7.9, 27.81], [-6.46, 8.7, 27.01], [-1.29, 7.7, 48.3], [0.95, 8.75, 49.04], [2.05, 7.98, 46.79], [2.06, 5.34, 46.62], [-1.65, 7.96, 44.45], [0.85, 8.83, 44.54], [2.03, 7.99, 42.34], [2.05, 5.35, 42.33], [-1.68, 7.99, 40.16], [0.81, 8.85, 40.16], [2.03, 7.99, 37.99], [2.05, 5.35, 37.99], [-1.68, 7.99, 35.81], [0.81, 8.85, 35.81], [2.03, 7.99, 33.64], [2.05, 5.35, 33.64], [-1.64, 7.96, 31.54], [0.84, 8.83, 31.45], [2.09, 7.83, 29.33], [2.06, 5.2, 29.26], [-1.36, 7.85, 27.84], [1.0, 8.51, 27.06], [-6.25, 11.21, 48.3], [-4.01, 12.26, 49.04], [-2.91, 11.48, 46.79], [-2.9, 8.84, 46.62], [-6.61, 11.47, 44.45], [-4.11, 12.33, 44.54], [-2.92, 11.49, 42.34], [-2.91, 8.85, 42.33], [-6.64, 11.49, 40.16], [-4.15, 12.36, 40.16], [-2.92, 11.49, 37.99], [-2.91, 8.85, 37.99], [-6.64, 11.49, 35.81], [-4.15, 12.36, 35.81], [-2.92, 11.49, 33.64], [-2.91, 8.85, 33.64], [-6.66, 11.43, 31.49], [-4.17, 12.36, 31.46], [-2.86, 11.64, 29.28], [-2.96, 8.98, 29.46], [-6.14, 11.2, 27.54], [-3.94, 12.45, 27.03]], "relaxed_positions_A": [[-2.48, 10.52, 7.07], [-2.48, 7.01, 6.96], [-4.96, 7.01, 9.38], [-4.96, 10.52, 9.43], [-2.48, 10.52, 11.9], [-2.48, 7.01, 11.9], [-4.96, 7.01, 14.38], [-4.96, 10.52, 14.38], [-2.48, 10.52, 16.86], [-2.48, 7.01, 16.86], [-4.96, 7.01, 19.34], [-4.96, 10.52, 19.34], [-2.45, 10.53, 21.76], [-2.42, 7.02, 21.95], [-5.05, 7.32, 24.27], [-5.02, 10.6, 23.93], [-7.44, 10.52, 7.07], [-7.43, 7.01, 6.96], [-9.91, 7.01, 9.38], [-0.0, 3.51, 9.43], [-7.44, 10.52, 11.9], [-7.44, 7.01, 11.9], [-9.92, 7.01, 14.38], [0.0, 3.51, 14.38], [-7.44, 10.52, 16.86], [-7.44, 7.01, 16.86], [-9.92, 7.01, 19.34], [0.0, 3.51, 19.34], [2.4, 3.49, 21.74], [-7.4, 7.01, 21.74], [-4.88, 13.9, 24.1], [0.21, 3.19, 24.42], [-2.48, 3.5, 7.07], [2.48, 7.01, 6.96], [0.0, 7.01, 9.38], [-4.96, 3.51, 9.43], [-2.48, 3.51, 11.9], [2.48, 7.01, 11.9], [0.0, 7.01, 14.38], [-4.96, 3.51, 14.38], [-2.48, 3.51, 16.86], [2.48, 7.01, 16.86], [0.0, 7.01, 19.34], [-4.96, 3.51, 19.34], [-2.44, 3.52, 22.02], [2.42, 7.04, 21.86], [0.07, 6.68, 24.38], [-5.16, 3.97, 24.43], [-3.76, 4.19, 48.31], [-1.52, 5.23, 49.05], [-0.42, 4.46, 46.81], [-0.41, 1.82, 46.63], [-4.12, 4.44, 44.47], [-1.62, 5.31, 44.55], [-0.44, 4.47, 42.35], [-0.42, 1.83, 42.35], [-4.15, 4.47, 40.17], [-1.66, 5.33, 40.17], [-0.44, 4.47, 38.0], [-0.42, 1.83, 38.0], [-4.15, 4.47, 35.83], [-1.66, 5.33, 35.82], [-0.44, 4.47, 33.65], [-0.42, 1.83, 33.65], [-4.11, 4.46, 31.48], [-1.62, 5.34, 31.43], [-0.52, 4.57, 29.1], [-0.49, 1.94, 29.46], [-3.99, 4.11, 27.12], [-1.72, 5.43, 26.95], [-8.72, 7.69, 48.31], [-6.48, 8.74, 49.05], [-5.38, 7.97, 46.81], [-5.37, 5.33, 46.63], [-9.08, 7.95, 44.47], [-6.58, 8.82, 44.55], [-5.39, 7.98, 42.35], [-5.38, 5.33, 42.35], [-9.11, 7.98, 40.17], [-6.62, 8.84, 40.17], [-5.39, 7.98, 38.0], [-5.38, 5.33, 38.0], [-9.11, 7.98, 35.83], [-6.62, 8.84, 35.82], [-5.39, 7.98, 33.65], [-5.38, 5.33, 33.65], [-9.07, 7.98, 31.53], [-6.57, 8.78, 31.44], [-5.35, 7.84, 29.23], [-5.26, 5.21, 29.22], [-8.79, 7.94, 27.77], [-6.45, 8.69, 27.02], [-1.28, 7.69, 48.31], [0.96, 8.74, 49.05], [2.06, 7.97, 46.81], [2.07, 5.33, 46.63], [-1.64, 7.95, 44.47], [0.86, 8.82, 44.55], [2.04, 7.98, 42.35], [2.06, 5.33, 42.35], [-1.68, 7.98, 40.17], [0.82, 8.84, 40.17], [2.04, 7.98, 38.0], [2.06, 5.33, 38.0], [-1.68, 7.98, 35.83], [0.82, 8.84, 35.82], [2.04, 7.98, 33.65], [2.06, 5.33, 33.65], [-1.64, 7.96, 31.53], [0.85, 8.82, 31.47], [2.09, 7.82, 29.33], [2.08, 5.19, 29.26], [-1.36, 7.84, 27.83], [1.01, 8.5, 27.07], [-6.24, 11.2, 48.31], [-4.0, 12.25, 49.05], [-2.9, 11.47, 46.81], [-2.89, 8.83, 46.63], [-6.6, 11.46, 44.47], [-4.1, 12.32, 44.55], [-2.91, 11.48, 42.35], [-2.9, 8.84, 42.35], [-6.63, 11.48, 40.17], [-4.14, 12.35, 40.17], [-2.91, 11.48, 38.0], [-2.9, 8.84, 38.0], [-6.63, 11.48, 35.83], [-4.14, 12.35, 35.82], [-2.91, 11.48, 33.65], [-2.9, 8.84, 33.65], [-6.65, 11.42, 31.49], [-4.16, 12.36, 31.48], [-2.87, 11.64, 29.27], [-2.96, 8.98, 29.46], [-6.14, 11.2, 27.48], [-3.96, 12.47, 27.03]], "largest_force_eV_per_A": 0.033}, "run_times": ["structure search with the learned potential PET-MAD and D3 (136 atoms): 220 s on 16 vCPUs (AMD EPYC).", "r²SCAN+rVV10 potentials and edges of a bulk crystal in our DFT code, 2 runs (2 atoms): 4 to 6 s each on 16 vCPUs (AMD EPYC, Intel Xeon).", "HSE06 band edges of a bulk crystal in our DFT code, 2 runs (2 atoms): 7 to 11 s each on 16 vCPUs (AMD EPYC, Intel Xeon).", "r²SCAN+rVV10 relaxation of a slab in our DFT code, 3 runs (48 to 136 atoms): 21 to 505 s each on 16 vCPUs (AMD EPYC, Intel Xeon).", "r²SCAN+rVV10 single point of a slab in our DFT code, 3 runs (48 to 136 atoms): 27 to 353 s each on 16 vCPUs (AMD EPYC, Intel Xeon)."]}